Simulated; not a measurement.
{"formula": "Bi6Ti3MoO18", "space_group": "P1", "property": "effective masses", "method": {"name": "r²SCAN without spin–orbit coupling or phonons, as the bare bands' conductivity masses, averaged over each edge's carriers at 300 K", "program": "The DFT code and BoltzTraP2 26.3.1", "known_error": "We have no test on bands as narrow as its holes', whose masses depend strongly on the functional, and whose real carriers often hop as small polarons, while in our tests the electrons' masses of 12 semiconductors were 8% off HSE06's."}, "notes": ["A carrier's mass is the harmonic mean over directions.", "The distance to the next band is the least at one k-point, among the states within 0.1 eV of the edge.", "Values are capped at 50 mₑ. A heavier mass is only rough, and the interpolation's noise can make it far too light.", "Coordinates of k are in the reciprocal axes of the conventional cell."], "caution": "Some of these results are doubtful; see the notes after them.", "values": {"electron_mass_mₑ": 2.7, "electron_masses_by_direction_mₑ": {"at 2° from b": 1.0, "at 3° from a": 9.8, "normal to the ab plane": "over 50"}, "electron_density_of_states_mass_mₑ": 4.8, "effective_density_of_conduction_states_at_300_K_per_cm3": 2.6e+20, "conduction_bottom_at": "Γ", "distance_to_the_next_conduction_band_eV": 0.19, "hole_mass_mₑ": 6.4, "hole_masses_by_direction_mₑ": {"along a": 3.2, "along b": 7.3, "normal to the ab plane": "over 50"}, "hole_density_of_states_mass_mₑ": 8.5, "effective_density_of_valence_states_at_300_K_per_cm3": 6.3e+20, "valence_top_at": "near k = (0.25, 0.07, −0.17)", "distance_to_the_next_valence_band_eV": 0.01}, "structure": {"cell": {"a": 5.38, "b": 5.434, "c": 12.857, "alpha": 90.22, "beta": 101.76, "gamma": 89.95}, "sites": [["Bi", "1a", 0, 0, 0], ["Bi", "1a", 0.0545, 0.4996, 0.2022], ["Bi", "1a", 0.2609, 0.5013, 0.5866], ["Bi", "1a", 0.4579, 0.5191, -0.0007], ["Bi", "1a", 0.5963, 0.0157, 0.2058], ["Bi", "1a", 0.7419, 0.0021, 0.591], ["Ti", "1a", 0.1697, 0.9506, 0.4245], ["Ti", "1a", 0.3489, 0.9668, 0.775], ["Ti", "1a", 0.6781, 0.4482, 0.4249], ["Mo", "1a", 0.8446, 0.455, 0.7784], ["O", "1a", 0.0402, 0.697, 0.7415], ["O", "1a", 0.0539, 0.9522, 0.2866], ["O", "1a", 0.1076, 0.2085, 0.7429], ["O", "1a", 0.2596, 0.7307, 0.1021], ["O", "1a", 0.2782, 0.2347, 0.1023], ["O", "1a", 0.3381, 0.9033, 0.6142], ["O", "1a", 0.3534, 0.9151, 0.917], ["O", "1a", 0.3848, 0.6358, 0.4396], ["O", "1a", 0.4783, 0.1362, 0.4416], ["O", "1a", 0.5641, 0.6299, 0.7829], ["O", "1a", 0.6479, 0.1406, 0.7822], ["O", "1a", 0.6567, 0.4332, 0.2865], ["O", "1a", 0.6953, 0.4066, 0.6119], ["O", "1a", 0.7635, 0.7346, 0.1023], ["O", "1a", 0.7818, 0.2368, 0.1035], ["O", "1a", 0.9192, 0.709, 0.4693], ["O", "1a", 0.9738, 0.21, 0.4705], ["O", "1a", 0.9813, 0.438, 0.918]], "relaxed_in": "r²SCAN", "starting_structure": "a guess, made by putting other elements into another crystal's structure, and relaxing or resizing it with learned potentials"}, "ground_state": {"method": "r²SCAN", "program": "dft", "energy_above_hull_meV_per_atom": 5, "magnetic_order": "none"}, "notes_on_the_results": {"notes": ["Electrons, whose edge lies at Γ: 1.01 mₑ at 2° from b, 9.80 at 3° from a and 680 normal to the ab plane, with a harmonic mean of 2.73. Their density-of-states mass, with all bands and valleys, is 4.78 mₑ. At the edge's own wavevector, the next band lies 0.43 eV higher. Among the states within 0.1 eV of the edge, that vertical distance falls to about 0.19 eV.", "Holes, whose edge lies at a point near k = (0.25, 0.07, −0.17): 3.21 mₑ along a, 7.28 along b and 56 normal to the ab plane, with a harmonic mean of 6.42. Their density-of-states mass, with all bands and valleys, is 8.54 mₑ. At the edge's own wavevector, the next band lies 0.36 eV lower. Among the states within 0.1 eV of the edge, that vertical distance falls to about 0.01 eV.", "HSE06 puts the valence top at zone-boundary point k = (0.5, 0.5, 0), so the holes' masses may differ from these.", "The remaining notes are on the crystal's structure and ground state.", "Without spin–orbit coupling, a wide gap in r²SCAN of an oxide of Bi is typically within about 10% of the measured edge of absorption."]}, "run_times": {"this_property": ["r²SCAN single point with band energies, 6 runs (28 atoms, 30 k-points): from 12 s (bands at 1 k-point) to 2.2 min (bands at 320 k-points) on 16 vCPUs (AMD EPYC), summing to 8.0 min.", "BoltzTraP2, band interpolation and Boltzmann transport (28 atoms, 9 bands, 612 irreducible k-points): 9 s on 4 vCPUs (AMD EPYC).", "Together these used 2.1 vCPU-hours."]}}